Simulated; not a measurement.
{"property": "the segregation of a surface solute to a step, and its effect on the step's energy", "crystal": "fcc Co", "terrace": "(111)", "step": "the B step (close-packed, with a triangular microfacet)", "guest": "Ag", "series": ["Solutes at the B step (close-packed, with a triangular microfacet) on fcc Co(111), by the guest", "Ag as a solute at steps, by the surface and its step"], "method": "Plane-wave PAW DFT in VASP 6.6.1, in r²SCAN+rVV10, PBEsol and RPBE, with the datasets Co and Ag (made for PBE), a cutoff of 400 eV and 0.3 eV of first-order Methfessel–Paxton smearing, from which the energies are extrapolated to none. In rVV10, b is 11.95. PBEsol relaxed the atoms, keeping their symmetry, until no force passed 0.019 eV/Å, with rough real-space projectors and 12 k-points in the whole zone. Each method's energy is a single point on that structure, stretched to the method's own bulk lattice, on 20 k-points in PBEsol and as dense a mesh in the others. The host began ferromagnetic, with collinear spins. The guest began with no moment. The guest's moment is that within its PAW sphere, and is positive along the magnetisation. There is no spin–orbit, zero-point or thermal term. No reconstruction was tried, though some real faces and edges have one. The slab is a (332) vicinal face of 81 atoms, about 5 layers thick with its lowest 39 atoms held, whose terraces are 11.3 Å wide. It has one guest in each 7.3 Å along the steps. All sites share that cell and k-mesh, and the single points have a dipole correction.", "definitions": "The guest took the place of one Co atom in the top layer: in the terrace's middle, in the step's edge, or in its foot, which is the lower terrace's first bare row. It was also added against the step, where the next row would begin, and in each sort of hollow in the terrace's middle. Those slabs have one more Co atom, which is counted at the bulk metal's energy, as if it came from a kink. Deeper sites, kinks and pairs of guests weren't tried, and any of them may lie lower. The binding is the lowest energy in the terrace's middle less the lowest at the step, so a positive one means that the guest gathers at steps. The ratio of occupancies is the Boltzmann factor of that alone, for dilute guests in equilibrium. The change in the step's energy is for moving one guest from the terraces to each 7.3 Å of step. Distances are PBEsol's, with the edge and the terrace's plane taken at the unrelaxed sites, and neighbours' coordinates are along the step, across it towards the lower terrace, and up from the terrace. A change in the work function is from the clean slab's, is converged only to about 0.04 eV, and is left out where a run's density hadn't settled enough for that.", "known_errors": "This method missed our check against 30 observations of whether a guest gathers at steps, which asked it to beat always guessing steps. The sign of r²SCAN+rVV10's binding was right in 27 of the 29 that it was run on, and PBEsol's and RPBE's in 28 of 30, exactly as many as by that guess. Every wrong sign was that of a binding within about 0.06 eV of zero, and r²SCAN+rVV10's for Fe in Pt compared unlike magnetic states. The test is weak: only two of the observed guests stay on terraces, several were seen as rows and not as single atoms, and it doesn't test the binding's size. Those counts are for our usual k-mesh. On a denser one, r²SCAN+rVV10's binding of S on Cu(100) goes from just under zero to 0.02 eV, which makes that sign wrong too. The cell's size is the largest numerical error that we found. In PBEsol tests of guests on Cu, Mo and Ru, terraces about 1.5 times as wide moved the binding by 0.01 to 0.12 eV, which is 5 to 40% of those over 0.1 eV. From five to seven layers, that of Cu in Mo ranged from 0.30 to 0.35 eV. From five to eight, that of In in Cu fell from 0.13 to 0.09 eV, though on a denser k-mesh only from 0.11 to 0.10. Denser meshes moved four guests' bindings by at most 0.02 eV (17%), but that of S on a thinner slab of Cu(100) from 0.03 to 0.06 eV. For 40 guests on Cu and Ag that we chose for their sensitivity to the mesh, one 1.4 times as dense each way as our usual one moved the bindings by a median of 0.03 eV and by at most 0.05 eV, and those over 0.1 eV by 4 to 30%. On Al, a mesh 1.7 times as dense each way as our usual one moved them by up to 0.05 eV, which took that of Ag from 0.25 to 0.20 eV (20%). Relaxing in each method moved those of In and O on Cu, which have no spin, by under 0.01 eV (5%). In r²SCAN+rVV10 it lowered that of Mo in Cu, whose moment differs between methods, by 0.03 eV (19%). Randomly moved starts found no lower site in four cases. For cobalt, r²SCAN+rVV10 may be unreliable. Unlike PBEsol, RPBE and the LDA, it puts the fcc crystal below the hcp one in our runs, and its energies of steps on fcc Co(100) are 53 to 71% above PBEsol's.", "binding_to_the_step_eV": {"r²SCAN+rVV10": 0.49, "PBEsol": 0.5, "RPBE": 0.28}, "agreement": "The methods agree on its sign, and their range is 53% of their mean.", "energies_relative_to_that_in_the_terrace_eV": {"in the edge": {"r²SCAN+rVV10": -0.63, "PBEsol": -0.52, "RPBE": -0.54}, "in the foot": {"r²SCAN+rVV10": 0.78, "PBEsol": 0.81, "RPBE": 0.8}, "added against the step": {"r²SCAN+rVV10": -0.56, "PBEsol": -0.49, "RPBE": -0.6}, "added on the terrace": {"r²SCAN+rVV10": -0.14, "PBEsol": -0.02, "RPBE": -0.32}}, "lowest_at_the_step": {"r²SCAN+rVV10": "in the edge", "PBEsol": "in the edge, or added against the step, within 0.05 eV", "RPBE": "added against the step"}, "check_of_the_k_mesh": "On the relaxations' mesh, which is about 1.5 times as coarse each way, PBEsol's binding changes by -15 meV (3%), and its energies relative to the terrace by up to 20 meV. The values' own mesh usually errs by much less.", "log10_of_the_ratio_of_the_best_step_site's_occupancy_to_the_best_terrace_site's": {"25 °C": {"r²SCAN+rVV10": 8.3, "PBEsol": 8.4, "RPBE": 4.7}, "200 °C": {"r²SCAN+rVV10": 5.3, "PBEsol": 5.3, "RPBE": 2.9}, "400 °C": {"r²SCAN+rVV10": 3.7, "PBEsol": 3.7, "RPBE": 2.1}}, "change_in_the_step's_energy_at_this_coverage_meV_per_ang": {"r²SCAN+rVV10": -66, "PBEsol": -68, "RPBE": -37}, "clean_step_energy_from_thicker_slabs_meV_per_ang": {"r²SCAN+rVV10": 178, "PBEsol": 191, "RPBE": 150}, "sites": [{"site": 1, "place": "in the terrace", "nearest_atoms": "6 Co of the terrace at 2.55 to 2.56 Å and 3 Co beneath the surface at 2.80 to 2.83 Å", "above_the_terrace's_plane_ang": 0.48, "energy_relative_to_that_in_the_terrace_eV": {"r²SCAN+rVV10": 0.0, "PBEsol": 0.0, "RPBE": 0.0}, "moment_muB": {"r²SCAN+rVV10": 0.0, "PBEsol": 0.0, "RPBE": 0.0}, "neighbours_from_the_guest_ang": ["Co 2.49 0.00 -0.52", "Co -2.49 0.00 -0.52", "Co 1.25 -2.18 -0.49", "Co 1.26 2.17 -0.52", "Co -1.25 -2.18 -0.49", "Co -1.26 2.17 -0.52", "Co 0.00 -1.41 -2.42", "Co 1.23 0.71 -2.45", "Co -1.23 0.71 -2.45"]}, {"site": 2, "place": "in the edge", "nearest_atoms": "2 Co of the edge at 2.56 Å, 2 Co of the foot at 2.63 Å, 2 Co of the terrace at 2.67 Å and 1 Co beneath the surface at 2.73 Å", "beyond_the_edge_ang": 0.19, "above_the_edge_ang": 0.27, "energy_relative_to_that_in_the_terrace_eV": {"r²SCAN+rVV10": -0.63, "PBEsol": -0.52, "RPBE": -0.54}, "moment_muB": {"r²SCAN+rVV10": 0.0, "PBEsol": 0.0, "RPBE": 0.0}, "neighbours_from_the_guest_ang": ["Co 2.52 -0.29 -0.38", "Co -2.52 -0.29 -0.38", "Co -1.24 0.55 -2.25", "Co 1.24 0.55 -2.25", "Co -1.23 -2.35 -0.30", "Co 1.23 -2.35 -0.30", "Co 0.00 -1.59 -2.22"]}, {"site": 3, "place": "in the foot", "nearest_atoms": "2 Co of the edge at 2.49 Å, 2 Co of the terrace at 2.49 Å, 2 Co of the foot at 2.51 Å and 5 Co beneath the surface at 2.60 to 2.69 Å", "beyond_the_edge_ang": 0.83, "above_the_edge_ang": -1.8, "energy_relative_to_that_in_the_terrace_eV": {"r²SCAN+rVV10": 0.78, "PBEsol": 0.81, "RPBE": 0.8}, "moment_muB": {"r²SCAN+rVV10": 0.0, "PBEsol": 0.0, "RPBE": 0.0}, "neighbours_from_the_guest_ang": ["Co 1.28 2.12 -0.23", "Co 1.32 -1.01 1.85", "Co -1.28 2.12 -0.23", "Co -1.32 -1.01 1.85", "Co 2.50 -0.07 -0.11", "Co -2.50 -0.07 -0.11", "Co 1.25 -2.27 -0.16", "Co -1.25 -2.27 -0.16", "Co 1.25 0.62 -2.21", "Co -1.25 0.62 -2.21", "Co 0.00 -1.53 -2.21"]}, {"site": 4, "place": "added against the step", "nearest_atoms": "2 Co of the terrace at 2.60 Å, 1 Co of the foot at 2.63 Å and 2 Co of the edge at 2.67 Å", "beyond_the_edge_ang": 2.27, "above_the_edge_ang": 0.16, "energy_relative_to_that_in_the_terrace_eV": {"r²SCAN+rVV10": -0.56, "PBEsol": -0.49, "RPBE": -0.6}, "moment_muB": {"r²SCAN+rVV10": 0.0, "PBEsol": 0.0, "RPBE": 0.0}, "neighbours_from_the_guest_ang": ["Co -1.24 0.59 -2.21", "Co 1.24 0.59 -2.21", "Co 0.00 -1.54 -2.13", "Co -1.23 -2.36 -0.23", "Co 1.23 -2.36 -0.23"]}, {"site": 5, "place": "added on the terrace, in an hcp hollow", "nearest_atoms": "3 Co of the terrace at 2.56 Å", "above_the_terrace's_plane_ang": 2.08, "energy_relative_to_that_in_the_terrace_eV": {"r²SCAN+rVV10": -0.14, "PBEsol": -0.02, "RPBE": -0.32}, "moment_muB": {"r²SCAN+rVV10": 0.0, "PBEsol": 0.0, "RPBE": 0.0}, "neighbours_from_the_guest_ang": ["Co 0.00 1.43 -2.12", "Co -1.24 -0.71 -2.12", "Co 1.24 -0.71 -2.12"]}, {"site": 6, "place": "added on the terrace, in an fcc hollow", "nearest_atoms": "3 Co of the terrace at 2.56 Å", "above_the_terrace's_plane_ang": 2.08, "energy_above_this_place's_lowest_in_the_relaxations_eV": {"PBEsol": 0.0}, "moment_muB": {"PBEsol": 0.0}}], "clean_slab_in_PBEsol": {"work_function_eV": 4.91, "atom_of_the_terrace": {"neighbours_within_2.9_ang": 9, "filled_d_states'_centre_relative_to_the_Fermi_level_eV": -2.08}, "atom_of_the_foot": {"neighbours_within_2.9_ang": 11, "filled_d_states'_centre_relative_to_the_Fermi_level_eV": -2.21}, "atom_of_the_edge": {"neighbours_within_2.9_ang": 7, "filled_d_states'_centre_relative_to_the_Fermi_level_eV": -2.0}}, "bulk_lattices_ang": {"r²SCAN+rVV10": {"a": 3.503}, "PBEsol": {"a": 3.462}, "RPBE": {"a": 3.552}}, "bulk_moments_muB": {"r²SCAN+rVV10": 1.88, "PBEsol": 1.62, "RPBE": 1.7}, "run_times": ["r²SCAN+rVV10 fit of a bulk lattice, in VASP (1 atoms): 258 s on 16 vCPUs (AMD EPYC).", "PBEsol fit of a bulk lattice, in VASP (1 atoms): 46 s on 16 vCPUs (Intel Xeon).", "RPBE fit of a bulk lattice, in VASP (1 atoms): 104 s on 16 vCPUs (AMD EPYC).", "PBEsol relaxation of a slab, in VASP, which ended unfinished, 2 runs (27 atoms): 2,250 to 3,512 s each on 16 vCPUs (AMD EPYC).", "PBEsol relaxation of a slab, in VASP (27 atoms): 654 s on 16 vCPUs (AMD EPYC).", "PBEsol relaxation of a slab, in VASP, 6 runs (81 to 82 atoms): 2,027 to 4,392 s each on 32 vCPUs (AMD EPYC, Intel Xeon).", "PBEsol single point of a slab, in VASP, 7 runs (81 to 82 atoms): 3,427 to 7,611 s each on 32 vCPUs (AMD EPYC).", "r²SCAN+rVV10 single point of a slab, in VASP, 5 runs (81 to 82 atoms): 5,907 to 8,825 s each on 32 vCPUs (AMD EPYC).", "RPBE single point of a slab, in VASP, 5 runs (81 to 82 atoms): 4,764 to 7,342 s each on 32 vCPUs (AMD EPYC)."]}